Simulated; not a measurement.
{"series": "Nb clusters on graphene", "what_changes": "the number of atoms", "about": "These values are gathered from the members' own records, and the series may have further members that aren't given here. A pair of members is compared in the methods that have both. The methods disagree on it if two put it in opposite orders, each by more than any stated margin, and it's otherwise too close to tell if one is within that margin. Signs are counted likewise. A percentage is null where the mean size is within the margin. Agreement between methods doesn't show that they're right.", "quantities": [{"quantity": "heaped less flat, for the whole cluster (positive if flat is lower), in eV", "methods_and_checks": ["Slab DFT in our DFT code, on the lowest flat and heaped clusters that a search with learned potentials and DFT found. Each semilocal method relaxed those, and any hybrid's or VASP's values are single points. A positive binding is a gain. One that breaks or much stretches a bond of the slab counts as reacted, and is used only where no other was found, or where most clusters react. A cluster is heaped if an atom sits on top of others, or stands over 1.2 Å above one and clearly further from the slab, so an upright one counts. Any other is called flat, and can be tilted, puckered or even three-dimensional. Either may be a saddle. This method missed our own marks against measurements. In r²SCAN+rVV10, dimers' binding on metals had a median error of 47% (0.09 eV; always guessing the measured median gives 34%), too strong in 6 of 14, with the right sign in 10 of 11 changes over 0.1 eV. Lone atoms' binding, nearly all on metals, had a median error of 26% (0.53 eV; always guessing the measured median gives 15%), too strong in 21 of 26, with the right sign in 48 of 62 changes over 0.1 eV. Whether the flat cluster of six is the lower gave the observed wetting in 50 of 59 pairs, and wrongly said 'wets' in 9 and 'does not wet' in 0, while guessing that metals alone are wetted gets 50. No nitride, silica or passivated face was among these. The search can miss a form's lowest cluster, and the slab, its mesh or a sheet's cell can be too small. A search of twice the effort from another seed, on 25 random pairs whose surface mostly stays intact, ended over 0.1 eV lower for 8 of 129 structures and as much higher for 1 (by at most 1.2 eV, or 11% of that one's binding against free atoms). It found 6 forms that the first hadn't, and missed 3. With a denser mesh (and a metal one layer thicker) or a wider sheet, the binding per atom of 12 clusters of four against free atoms moved by at most 0.09 eV (2%). Heaped less flat moved by at most 0.11 eV (10% of its mean size), but for one case whose new search missed the lowest heap, by 2.0 eV."], "members": [{"member": "2 atoms", "note": "Its own record lists doubts.", "r²SCAN+rVV10": 0.43, "PBEsol": 0.59, "rev-vdW-DF2": 0.47}, {"member": "3 atoms", "note": "Its own record lists doubts.", "r²SCAN+rVV10": 1.11, "PBEsol": 1.22, "rev-vdW-DF2": 1.12}, {"member": "4 atoms", "note": "Its own record lists doubts.", "r²SCAN+rVV10": -0.42, "PBEsol": -0.3, "rev-vdW-DF2": -0.48}, {"member": "5 atoms", "note": "Its own record lists doubts.", "r²SCAN+rVV10": -1.53, "PBEsol": -1.57, "rev-vdW-DF2": -1.67}, {"member": "6 atoms", "note": "Its own record lists doubts.", "r²SCAN+rVV10": -2.4, "PBEsol": -2.37, "rev-vdW-DF2": -2.33}], "agreement": {"margin": 0.05, "all methods": {"on_each_member's_sign": {"agree": 5, "disagree": 0}, "on_each_pair's_order": {"agree": 10, "disagree": 0}}, "PBEsol against r²SCAN+rVV10": {"on_each_member's_sign": {"agree": 5, "disagree": 0}, "on_each_pair's_order": {"agree": 10, "disagree": 0}, "mean_difference": 0.076, "mean_absolute_difference_as_percent_of_the_mean_size": 7.8, "mean_absolute_difference_in_changes_between_members_as_percent_of_their_mean_size": 5.5}, "rev-vdW-DF2 against r²SCAN+rVV10": {"on_each_member's_sign": {"agree": 5, "disagree": 0}, "on_each_pair's_order": {"agree": 10, "disagree": 0}, "mean_difference": -0.016, "mean_absolute_difference_as_percent_of_the_mean_size": 5.4, "mean_absolute_difference_in_changes_between_members_as_percent_of_their_mean_size": 5.8}}}, {"quantity": "binding of the last atom, against a lone adatom, in eV", "methods_and_checks": ["Slab DFT in our DFT code, on the lowest flat and heaped clusters that a search with learned potentials and DFT found. Each semilocal method relaxed those, and any hybrid's or VASP's values are single points. A positive binding is a gain. One that breaks or much stretches a bond of the slab counts as reacted, and is used only where no other was found, or where most clusters react. A cluster is heaped if an atom sits on top of others, or stands over 1.2 Å above one and clearly further from the slab, so an upright one counts. Any other is called flat, and can be tilted, puckered or even three-dimensional. Either may be a saddle. This method missed our own marks against measurements. In r²SCAN+rVV10, dimers' binding on metals had a median error of 47% (0.09 eV; always guessing the measured median gives 34%), too strong in 6 of 14, with the right sign in 10 of 11 changes over 0.1 eV. Lone atoms' binding, nearly all on metals, had a median error of 26% (0.53 eV; always guessing the measured median gives 15%), too strong in 21 of 26, with the right sign in 48 of 62 changes over 0.1 eV. Whether the flat cluster of six is the lower gave the observed wetting in 50 of 59 pairs, and wrongly said 'wets' in 9 and 'does not wet' in 0, while guessing that metals alone are wetted gets 50. No nitride, silica or passivated face was among these. The search can miss a form's lowest cluster, and the slab, its mesh or a sheet's cell can be too small. A search of twice the effort from another seed, on 25 random pairs whose surface mostly stays intact, ended over 0.1 eV lower for 8 of 129 structures and as much higher for 1 (by at most 1.2 eV, or 11% of that one's binding against free atoms). It found 6 forms that the first hadn't, and missed 3. With a denser mesh (and a metal one layer thicker) or a wider sheet, the binding per atom of 12 clusters of four against free atoms moved by at most 0.09 eV (2%). Heaped less flat moved by at most 0.11 eV (10% of its mean size), but for one case whose new search missed the lowest heap, by 2.0 eV."], "members": [{"member": "2 atoms", "note": "Its own record lists doubts.", "r²SCAN+rVV10": 2.47, "PBEsol": 2.97}, {"member": "3 atoms", "note": "Its own record lists doubts.", "r²SCAN+rVV10": 4.07, "PBEsol": 4.48}, {"member": "4 atoms", "note": "Its own record lists doubts.", "r²SCAN+rVV10": 3.24, "PBEsol": 3.39}, {"member": "5 atoms", "note": "Its own record lists doubts.", "r²SCAN+rVV10": 3.92, "PBEsol": 4.42}, {"member": "6 atoms", "note": "Its own record lists doubts.", "r²SCAN+rVV10": 4.09, "PBEsol": 4.43}]}, {"quantity": "energy per atom over the bulk metal, in eV", "methods_and_checks": ["Slab DFT in our DFT code, on the lowest flat and heaped clusters that a search with learned potentials and DFT found. Each semilocal method relaxed those, and any hybrid's or VASP's values are single points. A positive binding is a gain. One that breaks or much stretches a bond of the slab counts as reacted, and is used only where no other was found, or where most clusters react. A cluster is heaped if an atom sits on top of others, or stands over 1.2 Å above one and clearly further from the slab, so an upright one counts. Any other is called flat, and can be tilted, puckered or even three-dimensional. Either may be a saddle. This method missed our own marks against measurements. In r²SCAN+rVV10, dimers' binding on metals had a median error of 47% (0.09 eV; always guessing the measured median gives 34%), too strong in 6 of 14, with the right sign in 10 of 11 changes over 0.1 eV. Lone atoms' binding, nearly all on metals, had a median error of 26% (0.53 eV; always guessing the measured median gives 15%), too strong in 21 of 26, with the right sign in 48 of 62 changes over 0.1 eV. Whether the flat cluster of six is the lower gave the observed wetting in 50 of 59 pairs, and wrongly said 'wets' in 9 and 'does not wet' in 0, while guessing that metals alone are wetted gets 50. No nitride, silica or passivated face was among these. The search can miss a form's lowest cluster, and the slab, its mesh or a sheet's cell can be too small. A search of twice the effort from another seed, on 25 random pairs whose surface mostly stays intact, ended over 0.1 eV lower for 8 of 129 structures and as much higher for 1 (by at most 1.2 eV, or 11% of that one's binding against free atoms). It found 6 forms that the first hadn't, and missed 3. With a denser mesh (and a metal one layer thicker) or a wider sheet, the binding per atom of 12 clusters of four against free atoms moved by at most 0.09 eV (2%). Heaped less flat moved by at most 0.11 eV (10% of its mean size), but for one case whose new search missed the lowest heap, by 2.0 eV."], "members": [{"member": "2 atoms", "note": "Its own record lists doubts.", "r²SCAN+rVV10": 4.22, "PBEsol": 4.22, "rev-vdW-DF2": 4.08}, {"member": "3 atoms", "note": "Its own record lists doubts.", "r²SCAN+rVV10": 3.28, "PBEsol": 3.23, "rev-vdW-DF2": 3.13}, {"member": "4 atoms", "note": "Its own record lists doubts.", "r²SCAN+rVV10": 3.01, "PBEsol": 3.0, "rev-vdW-DF2": 2.9}, {"member": "5 atoms", "note": "Its own record lists doubts.", "r²SCAN+rVV10": 2.72, "PBEsol": 2.66, "rev-vdW-DF2": 2.58}, {"member": "6 atoms", "note": "Its own record lists doubts.", "r²SCAN+rVV10": 2.49, "PBEsol": 2.43, "rev-vdW-DF2": 2.38}], "agreement": {"margin": 0.04, "all methods": {"on_each_member's_sign": {"agree": 5, "disagree": 0}, "on_each_pair's_order": {"agree": 10, "disagree": 0}}, "PBEsol against r²SCAN+rVV10": {"on_each_member's_sign": {"agree": 5, "disagree": 0}, "on_each_pair's_order": {"agree": 10, "disagree": 0}, "mean_difference": -0.036, "mean_absolute_difference_as_percent_of_the_mean_size": 1.1, "mean_absolute_difference_in_changes_between_members_as_percent_of_their_mean_size": 4.2}, "rev-vdW-DF2 against r²SCAN+rVV10": {"on_each_member's_sign": {"agree": 5, "disagree": 0}, "on_each_pair's_order": {"agree": 10, "disagree": 0}, "mean_difference": -0.13, "mean_absolute_difference_as_percent_of_the_mean_size": 4.1, "mean_absolute_difference_in_changes_between_members_as_percent_of_their_mean_size": 2.7}}}]}